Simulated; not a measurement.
{"formula": "Sc6IrAg5", "space_group": "Immm", "property": "orbital make-up of the electronic states", "method": {"name": "r²SCAN, with Löwdin's projections of the states", "program": "our DFT code", "known_error": "In our tests on 61 crystals, our DFT code and VASP agreed within 0.05 eV on a centre and 1 point on a share nine times in ten, but another choice of orbitals often changes a share by 10 to 60% of itself, and typically moves a centre by 0.1 eV, or by 0.3 for an early metal's d and 0.7 for a metal's p."}, "notes": ["Our DFT code projects the states on free atoms' orbitals, made orthogonal by Löwdin's method, and our own script averages over energy, so counts and shares are approximate.", "A shell's centre is the mean energy of the middle 80% of its filled states, over all its element's atoms, and its marks are the means around their 10% and 90% points. Its count includes its share of the bonds, so a formally empty shell has one too.", "Energies are from the Fermi level, and states are counted down to −12 eV, or −17 for Sc 3d. A shell may have gaps between its marks, so its centre is a mean and needn't be a level. Weight in a distant band can pull a mark far out, and the centre too.", "Densities of states are of both spins, and are converged to about 5%, except beside narrow peaks and in dips. Those at the Fermi level are averaged over about 0.1 eV, so beside a steep edge they take in its tail.", "The rest of the states lies in shells that aren't named, such as most elements' outer s, or in no orbital, as between the atoms. Most metals' empty p shells aren't projected on, so their neighbours' counts and shares take in part of that weight.", "The d shell of Sc is wide enough to take in part of the neighbours' states, so its weight in the filled states and at the Fermi level can be too high.", "These states are calculated without spin–orbit coupling, which would split Ir 5d."], "structure": {"cell": {"a": 4.771, "b": 6.783, "c": 14.32}, "sites": [["Sc", "4g", 0, 0.2328, 0], ["Sc", "8l", 0, 0.2597, 0.3415], ["Ir", "2b", 0, 0.5, 0.5], ["Ag", "2c", 0.5, 0.5, 0], ["Ag", "4i", 0, 0, 0.1767], ["Ag", "4j", 0.5, 0, 0.334]], "relaxed_in": "r²SCAN", "starting_structure": "a guess, made by putting other elements into another crystal's structure, and relaxing or resizing it with learned potentials"}, "values": {"filled_shells": {"Sc 3d": {"electrons_per_atom": 1.9, "centre_eV": -1.96, "lower_mark_eV": -5.3, "upper_mark_eV": -0.2}, "Ir 5d": {"electrons_per_atom": 8.1, "centre_eV": -2.91, "lower_mark_eV": -3.8, "upper_mark_eV": -1.9}, "Ag 4d": {"electrons_per_atom": 9.7, "centre_eV": -5.37, "lower_mark_eV": -5.8, "upper_mark_eV": -4.6}}, "states_at_the_fermi_level_per_eV_per_atom": 0.69, "mean_states_per_eV_per_atom_in_ranges_from_the_fermi_level": {"−1.5 to 0 eV": 0.54, "−0.3 to 0 eV": 0.71, "0 to 0.3 eV": 0.69, "0 to 1.5 eV": 1.01}, "shares_at_the_fermi_level_percent": {"Sc 3d": 63, "Ag 4d": 5, "Ir 5d": 3, "the rest": 30}, "states_at_the_fermi_level_per_eV_per_atom_of_its_element": {"Sc 3d": 0.86, "Ir 5d": 0.22, "Ag 4d": 0.075}}, "ground_state": {"method": "r²SCAN", "program": "our DFT code", "energy_above_hull_meV_per_atom": 6, "magnetic_order": "none"}, "notes_on_the_results": {"notes": ["Within 1.5 eV of the Fermi level the density of states, per eV and atom and averaged over about 0.1 eV, is highest (1.91) at +1.45 eV. Within 1.5 eV of the Fermi level it is lowest (0.29) at −1.45 eV."]}, "run_times": {"this_property": ["Our DFT code, r²SCAN single point with density of states (12 atoms, 8×8×8 k-mesh, 15×15×15 k-mesh for the density of states): 1.8 min on 16 vCPUs (Intel Xeon)."]}}